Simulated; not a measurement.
{"series": "On the (111) face of a bixbyite oxide, TaF₅ converts the oxide: a metal atom leaves with F ligands, and the rest of the reagent stays", "what_changes": "the compound", "about": "These values are gathered from the members' own records, and the series may have further members that aren't given here. A pair of members is compared in the methods that have both. The methods disagree on it if two put it in opposite orders, each by more than any stated margin, and it's otherwise too close to tell if one is within that margin. Signs are counted likewise. A percentage is null where the mean size is within the margin. Agreement between methods doesn't show that they're right.", "quantities": [{"quantity": "the energy of the conversion, in eV", "methods_and_checks": ["A model of a step in thermal atomic layer etching. Materials and reagents are varied systematically, so this pair needn't be a known or workable etch. Each value is the energy of its equation's right side less the left, so a large positive one is a very unfavourable step. What isn't in square brackets is a gas. Each gas is the one written molecule, though some would condense or form dimers, as those of Al and Ga do strongly. A conversion counts from the free reagent and the bare surface, so it includes the binding of all that stays. The merely adsorbed reagent may lie far lower, so a negative value doesn't show that the oxide is etched. Plane-wave PAW DFT, with no zero-point terms. Learned potentials proposed the structures, r²SCAN+rVV10 converged them, and any other method is a single point on those. RPBE has no dispersion term, so can put a state that dispersion binds, as it does a large adsorbed molecule, far too high. This sort of step hasn't been checked against measurements on surfaces. With two or more ligands on the atom, one search alone can miss a far lower form. "], "members": [{"member": "In₂O₃", "note": "[surface] + TaF₅ → [converted surface, 2 F] + InF₃.", "r²SCAN+rVV10": 0.49, "HSE06-D3(BJ)": 0.39, "rev-vdW-DF2": 0.54, "RPBE": 0.58, "ωB97M-V": 0.25}, {"member": "Y₂O₃", "note": "[surface] + TaF₅ → [converted surface, 2 F] + YF₃.", "r²SCAN+rVV10": -2.92, "HSE06-D3(BJ)": -2.91, "rev-vdW-DF2": -2.8, "RPBE": -2.76, "ωB97M-V": -3.18}], "agreement": {"margin": 0.03, "all methods but RPBE": {"on_each_member's_sign": {"agree": 2, "disagree": 0}, "on_each_pair's_order": {"agree": 1, "disagree": 0}}, "all methods": {"on_each_member's_sign": {"agree": 2, "disagree": 0}, "on_each_pair's_order": {"agree": 1, "disagree": 0}}, "HSE06-D3(BJ) against r²SCAN+rVV10": {"on_each_member's_sign": {"agree": 2, "disagree": 0}, "on_each_pair's_order": {"agree": 1, "disagree": 0}, "mean_difference": -0.045, "mean_absolute_difference_as_percent_of_the_mean_size": 3.2, "mean_absolute_difference_in_changes_between_members_as_percent_of_their_mean_size": 3.2}, "rev-vdW-DF2 against r²SCAN+rVV10": {"on_each_member's_sign": {"agree": 2, "disagree": 0}, "on_each_pair's_order": {"agree": 1, "disagree": 0}, "mean_difference": 0.085, "mean_absolute_difference_as_percent_of_the_mean_size": 5.0, "mean_absolute_difference_in_changes_between_members_as_percent_of_their_mean_size": 2.1}, "ωB97M-V against r²SCAN+rVV10": {"on_each_member's_sign": {"agree": 2, "disagree": 0}, "on_each_pair's_order": {"agree": 1, "disagree": 0}, "mean_difference": -0.25, "mean_absolute_difference_as_percent_of_the_mean_size": 14.7, "mean_absolute_difference_in_changes_between_members_as_percent_of_their_mean_size": 0.6}, "RPBE against r²SCAN+rVV10": {"on_each_member's_sign": {"agree": 2, "disagree": 0}, "on_each_pair's_order": {"agree": 1, "disagree": 0}, "mean_difference": 0.125, "mean_absolute_difference_as_percent_of_the_mean_size": 7.3, "mean_absolute_difference_in_changes_between_members_as_percent_of_their_mean_size": 2.1}}}]}